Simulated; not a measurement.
{"formula": "Ir2VIn", "space_group": "P4/mmm", "property": "orbital make-up of the electronic states", "method": {"name": "r²SCAN, with Löwdin's projections of the states", "program": "our DFT code", "known_error": "In our tests on 61 crystals, our DFT code and VASP agreed within 0.05 eV on a centre and 1 point on a share nine times in ten, but another choice of orbitals often changes a share by 10 to 60% of itself, and typically moves a centre by 0.1 eV, or by 0.3 for an early metal's d and 0.7 for a metal's p."}, "notes": ["Our DFT code projects the states on free atoms' orbitals, made orthogonal by Löwdin's method, and our own script averages over energy, so counts and shares are approximate.", "A shell's centre is the mean energy of the middle 80% of its filled states, over all its element's atoms, and its marks are the means around their 10% and 90% points. Its count includes its share of the bonds, so a formally empty shell has one too.", "Energies are from the Fermi level, and states are counted down to −12 eV, or −17 for V 3d, In 5s and In 5p. A shell may have gaps between its marks, so its centre is a mean and needn't be a level. Weight in a distant band can pull a mark far out, and the centre too.", "Densities of states are of both spins, and are converged to about 5%, except beside narrow peaks and in dips. Those at the Fermi level are averaged over about 0.1 eV, so beside a steep edge they take in its tail.", "The rest of the states lies in shells that aren't named, such as most elements' outer s, or in no orbital, as between the atoms. Most metals' empty p shells aren't projected on, so their neighbours' counts and shares take in part of that weight.", "These states are calculated without spin–orbit coupling, which would split In 5p and Ir 5d.", "The remaining notes are on the crystal's structure and ground state.", "r²SCAN can give a metal moments that are too large, or that the real one lacks, and can choose the wrong order."], "caution": "The crystal's structure or ground state is in some doubt; see the notes after the results.", "values": {"filled_shells": {"Ir 5d": {"electrons_per_atom": 8.0, "centre_eV": -3.24, "lower_mark_eV": -5.4, "upper_mark_eV": -1.2}, "V 3d": {"electrons_per_atom": 3.8, "centre_eV": -2.65, "lower_mark_eV": -5.1, "upper_mark_eV": -0.4}, "In 5s": {"electrons_per_atom": 1.0, "centre_eV": -7.19, "lower_mark_eV": -10.5, "upper_mark_eV": -2.5}, "In 5p": {"electrons_per_atom": 2.3, "centre_eV": -4.73, "lower_mark_eV": -8.8, "upper_mark_eV": -1.3}}, "states_at_the_fermi_level_per_eV_per_atom": 0.44, "mean_states_per_eV_per_atom_in_ranges_from_the_fermi_level": {"−1.5 to 0 eV": 0.69, "−0.3 to 0 eV": 0.45, "0 to 0.3 eV": 0.47, "0 to 1.5 eV": 0.77}, "shares_at_the_fermi_level_percent": {"V 3d": 46, "Ir 5d": 37, "In 5p": 7, "In 5s": 1, "the rest": 9}, "states_at_the_fermi_level_per_eV_per_atom_of_its_element": {"Ir 5d": 0.33, "V 3d": 0.8, "In 5s": 0.021, "In 5p": 0.12}}, "structure": {"cell": {"a": 2.886, "c": 7.33}, "sites": [["Ir", "2g", 0, 0, 0.2225], ["V", "1c", 0.5, 0.5, 0], ["In", "1d", 0.5, 0.5, 0.5]], "relaxed_in": "r²SCAN", "starting_structure": "a guess, made by putting other elements into a known structure and scaling its cell"}, "ground_state": {"method": "r²SCAN", "program": "our DFT code", "energy_above_hull_meV_per_atom": 71, "magnetic_order": "antiferromagnetic", "kind_of_order_is_decided_in_this_method": false}, "notes_on_the_results": {"notes": ["Within 1.5 eV of the Fermi level the density of states, per eV and atom and averaged over about 0.1 eV, is highest (1.06) at the upper end of that range. Within 1.5 eV of the Fermi level it is lowest (0.42) at −0.05 eV.", "The remaining notes are on the crystal's structure and ground state.", "The magnetic order is undecided, since the lowest states are too close to rank with confidence.", "In its magnetic order, a distortion strains the crystal by up to 0.3% and shifts atoms by up to 0.06 Å, which is averaged out in the structure that is given."]}, "run_times": {"this_property": ["Our DFT code, r²SCAN single point with density of states (16 atoms, 192 k-points, 1,472-point k-mesh for the density of states, spin-polarised): 76 s on 16 vCPUs (AMD EPYC)."]}}